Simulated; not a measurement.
{"series": "The 180° wall on (31-40), an IDB* with a kink every 3½ cells, whose step moves those kinks, in bulk InN that is strained across its polar axis", "what_changes": "the biaxial strain", "about": "These values are gathered from the members' own records, and the series may have further members that aren't given here. A pair of members is compared in the methods that have both. The methods disagree on it if two put it in opposite orders, each by more than any stated margin, and it's otherwise too close to tell if one is within that margin. Signs are counted likewise. A percentage is null where the mean size is within the margin. Agreement between methods doesn't show that they're right.", "quantities": [{"quantity": "the wall's energy, in mJ/m²", "methods_and_checks": ["Plane-wave PAW DFT at 0 K in the DFT code. r²SCAN+rVV10, r²SCAN and PBEsol each have their own structures, and the LDA and HSE06 are single points on the first's, scaled to their own lattices. No directly measured wall energy was found to check these against."], "members": [{"member": "−4%", "note": "In r²SCAN+rVV10 the filled and empty levels of one structure lie only 0.00 eV apart, so its charges may not be where they are named. In LDA the filled and empty levels of one structure lie only 0.00 eV apart, so its charges may not be where they are named. In r²SCAN the filled and empty levels of one structure lie only 0.00 eV apart, so its charges may not be where they are named. In PBEsol the filled and empty levels of one structure lie only 0.00 eV apart, so its charges may not be where they are named.", "r²SCAN+rVV10": 312.7, "r²SCAN": 285.5, "PBEsol": 281.3, "LDA": 310.0, "HSE06": 276.3}, {"member": "−2%", "note": "In r²SCAN+rVV10 the filled and empty levels of one structure lie only 0.02 eV apart, so its charges may not be where they are named. In LDA the filled and empty levels of one structure lie only 0.00 eV apart, so its charges may not be where they are named. In r²SCAN the filled and empty levels of one structure lie only 0.04 eV apart, so its charges may not be where they are named. In PBEsol the filled and empty levels of one structure lie only 0.00 eV apart, so its charges may not be where they are named.", "r²SCAN+rVV10": 282.1, "r²SCAN": 258.7, "PBEsol": 255.8, "LDA": 281.6, "HSE06": 250.9}, {"member": "0%", "note": "In r²SCAN+rVV10 the filled and empty levels of one structure lie only 0.07 eV apart, so its charges may not be where they are named. In LDA the filled and empty levels of one structure lie only 0.00 eV apart, so its charges may not be where they are named. In r²SCAN the filled and empty levels of one structure lie only 0.08 eV apart, so its charges may not be where they are named. In PBEsol the filled and empty levels of one structure lie only 0.00 eV apart, so its charges may not be where they are named.", "r²SCAN+rVV10": 251.0, "r²SCAN": 231.0, "PBEsol": 228.1, "LDA": 250.5, "HSE06": 223.9}, {"member": "+2%", "note": "In r²SCAN+rVV10 the filled and empty levels of one structure lie only 0.01 eV apart, so its charges may not be where they are named. In LDA the filled and empty levels of one structure lie only 0.04 eV apart, so its charges may not be where they are named. In r²SCAN the filled and empty levels of one structure lie only 0.01 eV apart, so its charges may not be where they are named. In PBEsol the filled and empty levels of one structure lie only 0.04 eV apart, so its charges may not be where they are named.", "r²SCAN+rVV10": 220.9, "r²SCAN": 204.6, "PBEsol": 200.9, "LDA": 220.8, "HSE06": 199.6}, {"member": "+4%", "note": "In r²SCAN+rVV10 the filled and empty levels of one structure lie only 0.04 eV apart, so its charges may not be where they are named. In LDA the filled and empty levels of one structure lie only 0.04 eV apart, so its charges may not be where they are named. In r²SCAN the filled and empty levels of one structure lie only 0.04 eV apart, so its charges may not be where they are named. In PBEsol the filled and empty levels of one structure lie only 0.06 eV apart, so its charges may not be where they are named.", "r²SCAN+rVV10": 189.5, "r²SCAN": 177.3, "PBEsol": 173.6, "LDA": 190.3, "HSE06": 174.3}], "agreement": {"margin": 2.0, "all methods": {"on_each_member's_sign": {"agree": 5, "disagree": 0}, "on_each_pair's_order": {"agree": 10, "disagree": 0}}, "r²SCAN against r²SCAN+rVV10": {"on_each_member's_sign": {"agree": 5, "disagree": 0}, "on_each_pair's_order": {"agree": 10, "disagree": 0}, "mean_difference": -19.8, "mean_absolute_difference_as_percent_of_the_mean_size": 7.9, "mean_absolute_difference_in_changes_between_members_as_percent_of_their_mean_size": 12.1}, "PBEsol against r²SCAN+rVV10": {"on_each_member's_sign": {"agree": 5, "disagree": 0}, "on_each_pair's_order": {"agree": 10, "disagree": 0}, "mean_difference": -23.3, "mean_absolute_difference_as_percent_of_the_mean_size": 9.3, "mean_absolute_difference_in_changes_between_members_as_percent_of_their_mean_size": 12.1}, "LDA against r²SCAN+rVV10": {"on_each_member's_sign": {"agree": 5, "disagree": 0}, "on_each_pair's_order": {"agree": 10, "disagree": 0}, "mean_difference": -0.6, "mean_absolute_difference_as_percent_of_the_mean_size": 0.4, "mean_absolute_difference_in_changes_between_members_as_percent_of_their_mean_size": 2.4}, "HSE06 against r²SCAN+rVV10": {"on_each_member's_sign": {"agree": 5, "disagree": 0}, "on_each_pair's_order": {"agree": 10, "disagree": 0}, "mean_difference": -26.2, "mean_absolute_difference_as_percent_of_the_mean_size": 10.4, "mean_absolute_difference_in_changes_between_members_as_percent_of_their_mean_size": 17.0}}}, {"quantity": "the barrier to one step of the whole wall, in mJ/m²", "methods_and_checks": ["Plane-wave PAW DFT at 0 K in the DFT code. r²SCAN+rVV10, r²SCAN and PBEsol each have their own structures, and the LDA and HSE06 are single points on the first's, scaled to their own lattices. These barriers are for a periodic cell, and none has been checked against a measurement. In AlN eight defects' effects on one changed by 100% of their mean size, on average, in a cell of twice the area."], "members": [{"member": "−4%", "note": "In r²SCAN+rVV10 the filled and empty levels of one structure lie only 0.00 eV apart, so its charges may not be where they are named. In LDA the filled and empty levels of one structure lie only 0.00 eV apart, so its charges may not be where they are named. In r²SCAN the filled and empty levels of one structure lie only 0.00 eV apart, so its charges may not be where they are named. In PBEsol the filled and empty levels of one structure lie only 0.00 eV apart, so its charges may not be where they are named.", "r²SCAN+rVV10": 159.0, "r²SCAN": 155.4, "PBEsol": 154.3, "LDA": 165.5, "HSE06": 158.6}, {"member": "−2%", "note": "In r²SCAN+rVV10 the filled and empty levels of one structure lie only 0.02 eV apart, so its charges may not be where they are named. In LDA the filled and empty levels of one structure lie only 0.00 eV apart, so its charges may not be where they are named. In r²SCAN the filled and empty levels of one structure lie only 0.04 eV apart, so its charges may not be where they are named. In PBEsol the filled and empty levels of one structure lie only 0.00 eV apart, so its charges may not be where they are named.", "r²SCAN+rVV10": 126.0, "r²SCAN": 123.8, "PBEsol": 123.1, "LDA": 131.6, "HSE06": 126.8}, {"member": "0%", "note": "In r²SCAN+rVV10 the filled and empty levels of one structure lie only 0.07 eV apart, so its charges may not be where they are named. In LDA the filled and empty levels of one structure lie only 0.00 eV apart, so its charges may not be where they are named. In r²SCAN the filled and empty levels of one structure lie only 0.08 eV apart, so its charges may not be where they are named. In PBEsol the filled and empty levels of one structure lie only 0.00 eV apart, so its charges may not be where they are named.", "r²SCAN+rVV10": 99.3, "r²SCAN": 98.6, "PBEsol": 97.8, "LDA": 104.2, "HSE06": 101.5}, {"member": "+2%", "note": "In r²SCAN+rVV10 the filled and empty levels of one structure lie only 0.01 eV apart, so its charges may not be where they are named. In LDA the filled and empty levels of one structure lie only 0.04 eV apart, so its charges may not be where they are named. In r²SCAN the filled and empty levels of one structure lie only 0.01 eV apart, so its charges may not be where they are named. In PBEsol the filled and empty levels of one structure lie only 0.04 eV apart, so its charges may not be where they are named.", "r²SCAN+rVV10": 77.2, "r²SCAN": 77.8, "PBEsol": 76.5, "LDA": 81.3, "HSE06": 80.6}, {"member": "+4%", "note": "In r²SCAN+rVV10 the filled and empty levels of one structure lie only 0.04 eV apart, so its charges may not be where they are named. In LDA the filled and empty levels of one structure lie only 0.04 eV apart, so its charges may not be where they are named. In r²SCAN the filled and empty levels of one structure lie only 0.04 eV apart, so its charges may not be where they are named. In PBEsol the filled and empty levels of one structure lie only 0.06 eV apart, so its charges may not be where they are named.", "r²SCAN+rVV10": 57.8, "r²SCAN": 59.7, "PBEsol": 58.7, "LDA": 61.8, "HSE06": 63.1}], "agreement": {"margin": 2.0, "all methods": {"on_each_member's_sign": {"agree": 5, "disagree": 0}, "on_each_pair's_order": {"agree": 10, "disagree": 0}}, "r²SCAN against r²SCAN+rVV10": {"on_each_member's_sign": {"agree": 5, "disagree": 0}, "on_each_pair's_order": {"agree": 10, "disagree": 0}, "mean_difference": -0.8, "mean_absolute_difference_as_percent_of_the_mean_size": 1.7, "mean_absolute_difference_in_changes_between_members_as_percent_of_their_mean_size": 5.5}, "PBEsol against r²SCAN+rVV10": {"on_each_member's_sign": {"agree": 5, "disagree": 0}, "on_each_pair's_order": {"agree": 10, "disagree": 0}, "mean_difference": -1.78, "mean_absolute_difference_as_percent_of_the_mean_size": 2.1, "mean_absolute_difference_in_changes_between_members_as_percent_of_their_mean_size": 5.3}, "LDA against r²SCAN+rVV10": {"on_each_member's_sign": {"agree": 5, "disagree": 0}, "on_each_pair's_order": {"agree": 10, "disagree": 0}, "mean_difference": 5.02, "mean_absolute_difference_as_percent_of_the_mean_size": 4.8, "mean_absolute_difference_in_changes_between_members_as_percent_of_their_mean_size": 2.6}, "HSE06 against r²SCAN+rVV10": {"on_each_member's_sign": {"agree": 5, "disagree": 0}, "on_each_pair's_order": {"agree": 10, "disagree": 0}, "mean_difference": 2.26, "mean_absolute_difference_as_percent_of_the_mean_size": 2.3, "mean_absolute_difference_in_changes_between_members_as_percent_of_their_mean_size": 5.6}}}]}